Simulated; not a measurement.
{"what": "One Ar atom of 75 eV hits fluorinated monoclinic HfO₂(-111), with 18.3 F per nm², along the normal, as an ion from a plasma would", "aimed_at": "a point 0.1 Å from the highest atom, which is F", "series": "Other records change one of the energy, the projectile, the angle, the aim and the surface.", "method": "Born–Oppenheimer dynamics on r²SCAN forces from plane-wave PAW DFT in VASP, at a cutoff of 400 eV, with the PAW files F_GW_new, Hf_sv_GW, O_GW_new and Ar_GW, the Γ point, Gaussian smearing of 0.08 eV and no dipole correction. Our script moved the atoms by velocity Verlet, with a varying time step. The slab was relaxed in r²SCAN, to forces of 0.04 eV/Å, and starts at rest, with no thermal or zero-point motion. The Ar arrives as a neutral atom with 75 eV far from the surface, and stands for an ion that has been neutralised on its way in. The atoms at the slab's back are on weak springs, with friction and a mass of at least 16 daltons, so that they take up the shock as a deep solid would. Atoms over 4.6 Å to the side of the first contact have a weaker friction, which takes up what would have spread sideways, unless the projectile has touched them or they're off their sites. Spin-polarised states are tried as atoms come loose. They're also tried every 70 steps while a bond is broken. From 252 fs on, up to 32 more trials come every four steps while a recoil of B, C, N, O, S, Se, Mo or W that has been torn from its bonds has no moment, or has come back with a high spin (when a lower one is tried), and up to 20 of them every ten steps while a bond is broken and there's no spin. A torn recoil counts as loose. If a trial's state is lower, and the atom or group that gains the moment is loose, that gets the difference back as motion, having been pulled back by too high a state. Otherwise the difference is lost. Whatever comes clear of the slab is taken out of the cell, and its energy is corrected for the rest of its way by calculating it and the slab apart. The run ends 60 fs after the last atom had 1 eV or was on its way out, or at a limit of time or steps. It goes on for up to 510 fs after the hardest collision while a halogen, or a projectile heavier than He, is driven in and most of the energy is potential, since it may then rebound. If a bond has changed, an atom other than H is over 2 Å from its place, or the slab has gained or lost an atom, it's then relaxed with its back held, which is a sudden quench.", "surface": "The slab was cut from the bulk crystal, with 3 trilayers, of which the lowest is held. Some of the top layer's O were each exchanged for two F, at places that were sought with the learned potential PET-MAD and ranked in r²SCAN+rVV10. That layer is an oxyfluoride, with about a quarter of the F below the surface. Its back has the same ending, which is held too. The cell is Hf₃₆O₄₈F₄₈, over 131 Å², and 10.8 Å thick. Here only 45 atoms count as its back, and the rest are free.", "known_errors": "This is one trajectory, and no yield or mean. The first collision changes smoothly with the aim and the energy, but what leaves and what damage stays can change wholly with a shift of a few tenths of an Å, as a real surface's vibrations would bring. The surface is undamaged, where one under a plasma is soon disordered. The electrons stay in their ground state, so an ion's neutralisation energy and any heating of the electrons are left out. Along the part of its path that lies no more than 1 Å outside the slab, Lindhard and Scharff's formula puts the projectile's loss to them at 0.4 eV (under 1% of its energy), which is only a rough guide for so slow an atom, and ignores the slab's gap, which should lessen it. The usual cells' sizes and frictions were tested with the learned potential NEP89 and a ZBL repulsion, on 780 impacts of Ar at 25 to 75 eV on 13 surfaces, against cells of about 800 to 1,500 atoms, which for the amorphous ones were wider but no deeper. The projectile's fate was the same in 97%, and the energy that it kept differed by a mean 0.4% of the impact's. Where either cell lost an atom off its top, both lost as many in about 70%. The counts of broken bonds differed by 28% of their mean. This sort of impact hasn't been checked against measurements.", "depths": "Depths count down from the host's top, which is the highest atom of its own elements in the slab at rest, outside any loose molecule, and are negative above that. Bonds are judged by distance.", "first_atoms_near_the_line_of_flight_in_r²SCAN": [{"atom": "F", "depth_Å": -1.78, "off_the_line_by_Å": 0.08, "bonded_to": "1 Hf", "its_shortest_bond_Å": 1.88, "Bader_charge_e": -0.63}, {"atom": "Hf", "depth_Å": 0.0, "off_the_line_by_Å": 0.69, "bonded_to": "3 O and 5 F", "its_shortest_bond_Å": 1.88, "Bader_charge_e": 2.75}, {"atom": "F", "depth_Å": 0.73, "off_the_line_by_Å": 1.37, "bonded_to": "3 Hf", "its_shortest_bond_Å": 2.18, "Bader_charge_e": -0.79}, {"atom": "O", "depth_Å": 1.71, "off_the_line_by_Å": 1.51, "bonded_to": "3 Hf", "its_shortest_bond_Å": 2.05, "Bader_charge_e": -1.29}], "the_trajectory_in_r²SCAN": {"fs": 510, "steps": 236, "the_projectile's_greatest_depth_Å": -2.11, "its_closest_approaches_Å": {"F": 1.14, "Hf": 2.4}, "falls_to_a_lower_electronic_state": ["0.12 eV at 42 fs, of which 0.06 went back into motion"], "what_came_clear": [{"what": "F", "through": "the top", "clear_after_fs": 55, "from_depths_Å": [-1.0], "kinetic_energy_far_away_eV": 26.59, "degrees_from_the_normal": 49, "cost_of_the_rest_of_its_way_when_taken_out_eV": 0.3}, {"what": "Ar", "through": "the top", "clear_after_fs": 216, "kinetic_energy_far_away_eV": 0.19, "turned_by_degrees": 166, "cost_of_the_rest_of_its_way_when_taken_out_eV": 0.03}], "greatest_kinetic_energy_of_one_of_the_slab's_atoms_eV": {"O": {"in_the_trajectory": 2.71, "from_a_head-on_collision_of_two_free_atoms": 61.26}, "Hf": {"in_the_trajectory": 14.55, "from_a_head-on_collision_of_two_free_atoms": 44.83}, "F": {"in_the_trajectory": 44.8, "from_a_head-on_collision_of_two_free_atoms": 65.53}}, "where_the_energy_is_at_the_end_eV": {"the_motion_of_all_that_left": 26.78, "the_motion_of_all_that_stayed": 9.14, "potential_energy": 18.01, "taken_up_by_friction": 21.63, "lost_in_changes_of_electronic_state": 0.21, "lost_by_the_total's_error": -0.78}, "some_steps": {"columns": ["fs", "the projectile's depth, Å", "its kinetic energy, eV", "its nearest atom, Å", "the slab's kinetic energy, eV", "the potential energy, eV"], "rows": [[0.7, -5.0, 75.0, "F 3.22", 0.0, 0.0], [4.1, -4.35, 74.85, "F 2.57", 0.0, 0.15], [7.5, -3.7, 72.78, "F 1.93", 0.03, 2.16], [11.1, -3.06, 57.93, "F 1.36", 1.79, 15.26], [14.6, -2.56, 27.44, "F 1.14", 15.09, 32.49], [16.5, -2.37, 13.2, "F 1.23", 22.74, 38.82], [56.8, -2.15, 0.08, "F 2.58", 26.91, 21.2], [98.3, -2.4, 0.14, "F 2.78", 16.15, 30.56], [139.5, -2.78, 0.21, "F 2.98", 14.57, 29.02], [181.9, -3.21, 0.23, "F 3.36", 14.69, 25.89], [224.3, null, null, null, 12.66, 25.67], [474.4, null, null, null, 10.08, 18.26]]}}, "the_hardest_collision": {"about": "The step with the greatest force on the projectile, before anything had left. Its potential energy counts from the slab at rest and the projectile far away, and is a single point in each method on r²SCAN's structures.", "fs": 14.6, "depth_Å": -2.56, "nearest_atom": "F", "distance_Å": 1.14, "r²SCAN_force_eV_per_Å": 76.3, "the_projectile's_kinetic_energy_eV": 27.44, "potential_energy_eV": {"r²SCAN": 32.49, "r²SCAN+rVV10": 32.31, "PBEsol": 31.25, "RPBE": 32.91}, "the_methods'_spread": "1.66 eV, which is 2% of the impact's energy"}, "afterwards": {"about": "The slab was relaxed in r²SCAN to forces of 0.04 eV/Å, which can leave a few tenths of an eV of strain. The lasting energy is that of this slab, and of each atom or group that was taken out, relaxed and at rest, over the untouched slab's and the free projectile's. The other methods' are single points on r²SCAN's structures.", "lasting_energy_eV (negative is downhill)": {"r²SCAN": 8.16, "r²SCAN+rVV10": 8.78, "PBEsol": 8.19, "RPBE": 5.35}, "methods_on_its_sign": "they agree", "starting_places_with_no_like_atom_within_1_Å": "3 Hf, 1 O and 7 F", "net_moment_before_and_after_μB": [0.0, 1.0], "the_furthest_moves_of_over_1_Å": ["F from -0.07 -0.04 1.78 to -2.54 4.12 1.38", "F from -2.52 -0.50 0.89 to -4.35 -2.44 3.62", "F from 2.78 0.57 1.19 to 0.41 3.29 1.51", "F from 0.50 -4.69 0.96 to -0.52 -3.50 3.28", "Hf from -3.33 -1.95 -0.29 to -4.37 -2.98 1.83", "Hf from -0.41 -0.56 0.00 to -1.46 -2.34 -1.25", "F from -2.82 4.25 1.19 to -4.57 5.68 1.33", "Hf from -0.82 -4.26 -0.48 to -1.31 -4.18 1.73", "F from -3.48 -3.10 1.19 to -3.09 -4.55 2.67", "F from 1.18 -3.81 -1.08 to -0.31 -3.31 0.19"]}, "starting_structure": {"about": "36 atoms at and beneath the first contact, relaxed in r²SCAN. All places are in Cartesian Å, with x and y from the aim, and z from the host's top. The line of flight crosses x = y = 0 at z = 1.78.", "cell": [[11.87, 0.0, 0.0], [-4.945, 11.033, 0.0], [0.0, 0.0, 24.8]], "r²SCAN_gap_on_these_k-points_eV": 5.22, "atoms": ["F -0.07 -0.04 1.78", "F 2.78 0.57 1.19", "F -3.48 -3.10 1.19", "F 1.16 2.67 0.96", "F 0.50 -4.69 0.96", "F -2.52 -0.50 0.89", "F 1.35 -1.73 0.64", "F -4.25 1.95 0.64", "F -1.35 1.63 0.33", "F 4.25 -2.04 0.33", "Hf -0.41 -0.56 0.00", "O -1.24 -2.39 -0.09", "Hf 2.93 1.73 -0.30", "Hf -3.33 -1.95 -0.29", "Hf -0.16 3.09 -0.48", "Hf -0.82 -4.26 -0.48", "F 0.90 1.03 -0.73", "Hf 2.49 -2.10 -0.98", "Hf -3.12 1.58 -0.98", "F 1.18 -3.81 -1.08", "F 1.84 3.54 -1.08", "F -4.43 -0.13 -1.09", "O 3.37 -0.24 -1.21", "O -2.23 3.44 -1.21", "O -1.97 -0.15 -1.43", "O 0.74 -1.31 -1.71", "O -0.16 2.68 -2.42", "O 2.65 1.72 -2.73", "O -3.62 -1.96 -2.73", "O -2.83 1.67 -3.07", "O 2.78 -2.01 -3.08", "Hf -2.33 -0.39 -3.55", "O -1.23 -2.18 -3.54", "Hf 0.72 -1.55 -3.77", "O -0.39 0.24 -3.78", "Hf 0.91 1.79 -3.97"]}, "run_times": ["r²SCAN relaxation in VASP (132 atoms): 1,731 s on 32 vCPUs (AMD EPYC).", "single points of a free atom or molecule in VASP, in several spin states (r²SCAN), 2 runs (1 atoms): 32 to 80 s each on 16 vCPUs (AMD EPYC).", "a leg of a r²SCAN trajectory in VASP, 12 runs (133 atoms): 2,524 to 14,159 s each on 32 vCPUs (AMD EPYC, Intel Xeon).", "single points in VASP (r²SCAN, r²SCAN+rVV10, PBEsol, RPBE), 3 runs (131 to 133 atoms): 383 to 1,656 s each on 32 vCPUs (AMD EPYC, Intel Xeon).", "single points of a free atom or molecule in VASP, in several spin states (r²SCAN, r²SCAN+rVV10, PBEsol, RPBE), 2 runs (1 atoms): 54 to 267 s each on 16 vCPUs (AMD EPYC).", "r²SCAN relaxation in VASP, after an impact (131 atoms): 10,923 s on 32 vCPUs (Intel Xeon).", "r²SCAN single point in VASP, with Bader's charges by critic2 (132 atoms): 262 s on 32 vCPUs (AMD EPYC).", "PBEsol relaxation in VASP (132 atoms): 519 s on 32 vCPUs (AMD EPYC).", "single points of a free atom or molecule in VASP, in several spin states (PBEsol), 2 runs (1 atoms): 13 to 20 s each on 16 vCPUs (AMD EPYC).", "a leg of a PBEsol trajectory in VASP, 6 runs (133 atoms): 5,235 to 8,552 s each on 32 vCPUs (AMD EPYC, Intel Xeon).", "PBEsol relaxation in VASP, after an impact (130 atoms): 1,445 s on 32 vCPUs (AMD EPYC).", "RPBE relaxation in VASP (132 atoms): 3,435 s on 32 vCPUs (AMD EPYC).", "single points of a free atom or molecule in VASP, in several spin states (RPBE) (1 atoms): 24 s on 16 vCPUs (AMD EPYC).", "a leg of a RPBE trajectory in VASP, 6 runs (133 atoms): 992 to 7,915 s each on 32 vCPUs (AMD EPYC, Intel Xeon).", "RPBE relaxation in VASP, after an impact, 2 runs (132 atoms): 691 to 3,934 s each on 32 vCPUs (AMD EPYC, Intel Xeon)."]}